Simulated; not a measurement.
{"formula": "RbGa(NH2)4", "space_group": "P4/n", "property": "Bader charges", "method": {"name": "r²SCAN+rVV10, with Bader's analysis of the density", "program": "our DFT code", "known_error": "In our tests on over 100 crystals, our DFT code's and VASP's mean charges of an element differed by 0.01 e in the median, and by about 0.3 e at most, in perchlorates, where our DFT code's match a calculation with all the electrons."}, "notes": ["A Bader charge is not an oxidation state: in a salt it's usually smaller, and in an alloy it also counts how the atoms share the space.", "Our own script averages the atoms' charges, and gives any maximum of the density on a bond between two like atoms of a non-metal or metalloid to those atoms.", "The remaining notes are on the crystal's structure and ground state.", "The gap in r²SCAN+rVV10 is typically 20 to 30% too narrow, by our tests."], "caution": "The crystal's structure or ground state is in some doubt; see the notes after the results.", "structure": {"origin_choice": 2, "cell": {"a": 7.375, "c": 4.807}, "sites": [["Rb", "2c", 0.25, 0.25, 0.3201], ["Ga", "2a", 0.25, 0.75, 0], ["N", "8g", 0.0644, 0.6709, 0.2514], ["H", "8g", 0.0363, 0.4124, 0.817], ["H", "8g", 0.111, 0.8824, 0.5757]], "relaxed_in": "r²SCAN+rVV10", "starting_structure": "a guess, made by putting other elements into another crystal's structure, and relaxing or resizing it with learned potentials"}, "values": {"mean_charges_e": {"Rb": 0.86, "Ga": 1.72, "N": -1.38, "H": 0.37}, "mean_basin_volumes_Å3": {"Rb": 26.2, "Ga": 10.0, "N": 16.8, "H": 3.4}}, "ground_state": {"method": "r²SCAN+rVV10", "program": "our DFT code", "energy_above_hull_meV_per_atom": 0, "magnetic_order": "none"}, "notes_on_the_results": {"notes": ["The remaining notes are on the crystal's structure and ground state.", "The crystal's relaxation moved far from the starting structure."]}, "run_times": {"this_property": ["Our DFT code, r²SCAN+rVV10 single point with Bader charges (28 atoms, 144 k-points): 10 s on 16 vCPUs (AMD EPYC)."]}}